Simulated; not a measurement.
{"property": "nucleation of a metal on a surface: a small cluster, flat against heaped", "metal": "Ta", "atoms": 6, "substrate": "bare MgO(100)", "series": ["Ta clusters on bare MgO(100), by the number of atoms", "Clusters of 6 atoms on bare MgO(100), by the metal", "Clusters of 6 Ta atoms, by the substrate"], "slab": "The slab was cut from the bulk crystal, with 3 planes, of which the lowest is held. Its back is bare and relaxed. Its cell has 96 atoms.", "method": "Plane-wave PAW DFT, with a dipole correction, a 2×2 k-mesh shifted off Γ and 0.03 eV of Gaussian smearing, from which the energies are extrapolated to none. r²SCAN+rVV10 (cutoff 570 eV) chose the structures. PBEsol (510 eV) and rev-vdW-DF2 (510 eV) relaxed those again wherever they give a value, with no wider search. All are on r²SCAN+rVV10's lattice. HSE06+D3(BJ) (510 eV) gives single points on r²SCAN+rVV10's structures. In the DFT code each final energy had a search for lower electronic states with collinear spins, which doesn't try every magnetic order. There is no spin–orbit, zero-point or thermal term, and no vibrations were calculated. The free atom is in each method's lowest state, which needn't be the real atom's.", "search": "The learned potentials PET-MAD-S v1.6.0 and PET-OMat-S v1.0.0 (with D3) and a third one relaxed 490 random, grown and altered starts, and any that split or came within 4.3 Å of its periodic image was dropped. r²SCAN+rVV10 at 450 eV on a 1×1 k-mesh shifted off Γ began to relax 23 of their low structures, and went on with 4, of which 3 had the full settings. A potential also chose some of the relaxations' steps, but every structure here ends on DFT's own forces (at most 0.06 eV/Å, or 0.08 in the other relaxed methods).", "definitions": "A cluster is heaped if an atom sits on top of others, or stands over 1.2 Å above one and clearly further from the slab, so an upright one counts. Any other is called flat, and can be tilted, puckered or even three-dimensional. Either may be a saddle. One under which a bond of the slab has parted counts apart, as reacted. Reactions, alloying and defects weren't searched for. But for their difference, the energies are of the lower of flat and heaped, and a positive binding is a gain.", "known_errors": "This method missed our own marks against measurements. In r²SCAN+rVV10, dimers' binding on metals had a median error of 47% (0.09 eV; always guessing the measured median gives 34%), too strong in 6 of 14, with the right sign in 10 of 11 changes over 0.1 eV. Lone atoms' binding, nearly all on metals, had a median error of 26% (0.53 eV; always guessing the measured median gives 15%), too strong in 21 of 26, with the right sign in 48 of 62 changes over 0.1 eV. Whether the flat cluster of six is the lower gave the observed wetting in 50 of 59 pairs, and wrongly said 'wets' in 9 and 'does not wet' in 0, while guessing that metals alone are wetted gets 50. No nitride, silica or passivated face was among these. A search of twice the effort from another seed, on 25 random pairs of this sort, ended over 0.1 eV lower for 8 of 129 structures and as much higher for 1 (by at most 1.2 eV, or 11% of that one's binding against free atoms). It found 6 forms that the first hadn't, and missed 3. With a denser mesh (and a metal one layer thicker) or a wider sheet, the binding per atom of 12 clusters of four against free atoms moved by at most 0.09 eV (2%). Heaped less flat moved by at most 0.11 eV (10% of its mean size), but for one case whose new search missed the lowest heap, by 2.0 eV.", "doubts": ["Some of these results are doubtful; see the notes after them."], "note": "Its flat form's atoms differ in height by 1.0 Å, so that form isn't a level layer.", "energies_eV": {"heaped less flat, for the whole cluster (positive if flat is lower)": {"r²SCAN+rVV10": -1.91, "PBEsol": -1.95, "rev-vdW-DF2": -1.89, "HSE06+D3(BJ)": -1.63}, "binding per atom, against lone adatoms": {"r²SCAN+rVV10": 3.54, "PBEsol": 3.99, "rev-vdW-DF2": 3.7, "HSE06+D3(BJ)": 3.29}, "binding of the last atom, against a lone adatom": {"r²SCAN+rVV10": 4.27, "PBEsol": 4.75, "rev-vdW-DF2": 4.39}, "energy per atom over the bulk metal": {"r²SCAN+rVV10": 2.81, "PBEsol": 2.73, "rev-vdW-DF2": 2.65}, "binding per atom, against free atoms": {"r²SCAN+rVV10": 5.49, "PBEsol": 6.2, "rev-vdW-DF2": 5.61, "HSE06+D3(BJ)": 5.41}, "binding against two clusters, of 4 and 2 atoms": {"r²SCAN+rVV10": 5.13, "PBEsol": 5.39, "rev-vdW-DF2": 5.17, "HSE06+D3(BJ)": 4.86}, "binding against two clusters, of 3 and 3 atoms": {"r²SCAN+rVV10": 6.82, "PBEsol": 7.52, "rev-vdW-DF2": 6.92}}, "agreement_on_the_sign": {"heaped less flat, for the whole cluster (positive if flat is lower)": "all 4 methods agree", "binding per atom, against lone adatoms": "all 4 methods agree"}, "structures_in_r²SCAN+rVV10": {"surface_cell_ang": [[11.87, 0.0], [0.0, 11.87]], "flat": {"shape": "three-dimensional", "raised_atoms": 0, "distances_between_neighbours_ang": [2.31, 2.4, 2.56, 2.56, 2.6, 2.63, 2.68, 2.76, 2.91], "each_atom's_nearest_in_the_slab_ang": ["O 2.19", "O 2.07", "Mg 3.04", "O 2.23", "O 2.17", "O 2.09"], "heights_over_the_clean_slab's_highest_atom_but_H_ang": [2.19, 2.05, 3.06, 2.28, 2.24, 2.13], "largest_move_of_a_slab_atom_but_H_ang": 0.19, "bader_charge_e": -0.24, "atoms'_Hirshfeld_moments_muB": [0.4, -0.3, 0.2, 0.0, -0.6, 0.3], "moment_of_the_cell_muB": 0.0, "highest_filled_and_lowest_empty_level_on_the_mesh_from_the_vacuum_eV": [-3.68, -3.18], "binding_within_the_cluster_lifted_off_and_frozen_eV": 22.91, "binding_of_that_frozen_cluster_to_the_slab_eV": 8.12, "distance_to_its_periodic_image_ang": 6.7, "atoms_from_its_middle_ang": ["Ta -0.24 1.28 -0.13", "Ta 0.27 -1.22 -0.28", "Ta 2.11 0.57 0.74", "Ta -2.30 -0.77 -0.05", "Ta 2.94 -1.42 -0.08", "Ta -2.78 1.58 -0.20"], "nearest_slab_atoms_ang": ["O 0.22 -1.36 -2.34", "O -2.88 1.73 -2.28", "O 3.18 -1.34 -2.24", "O 0.10 1.68 -2.25", "O -2.81 -1.31 -2.16", "Mg -1.33 0.18 -2.46", "Mg 1.76 0.29 -2.27", "Mg -4.40 0.17 -2.27", "Mg 1.67 -2.93 -2.33", "Mg -1.34 3.29 -2.27", "Mg -1.34 -2.90 -2.28", "Mg -4.36 3.23 -2.37", "Mg 4.65 -2.84 -2.35", "Mg 4.62 0.25 -2.26"]}, "heaped": {"shape": "three-dimensional", "raised_atoms": 2, "distances_between_neighbours_ang": [2.29, 2.53, 2.53, 2.56, 2.56, 2.56, 2.56, 2.84, 2.84, 2.84, 2.84, 2.95], "each_atom's_nearest_in_the_slab_ang": ["O 2.11", "O 2.12", "O 2.25", "O 2.25", "O 4.59", "O 4.59"], "heights_over_the_clean_slab's_highest_atom_but_H_ang": [2.12, 2.12, 2.34, 2.33, 4.47, 4.47], "largest_move_of_a_slab_atom_but_H_ang": 0.19, "bader_charge_e": -0.09, "atoms'_Hirshfeld_moments_muB": [0.6, 0.6, 0.1, 0.1, 0.1, 0.1], "moment_of_the_cell_muB": 2.0, "highest_filled_and_lowest_empty_level_on_the_mesh_from_the_vacuum_eV": [-3.25, -2.8], "binding_within_the_cluster_lifted_off_and_frozen_eV": 27.52, "binding_of_that_frozen_cluster_to_the_slab_eV": 5.41, "distance_to_its_periodic_image_ang": 9.4, "atoms_from_its_middle_ang": ["Ta 1.47 -1.47 -0.86", "Ta -1.47 1.47 -0.86", "Ta 1.04 1.04 -0.64", "Ta -1.04 -1.04 -0.64", "Ta -0.81 0.81 1.50", "Ta 0.81 -0.81 1.50"], "nearest_slab_atoms_ang": ["O 1.57 -1.57 -2.97", "O -1.57 1.57 -2.97", "O 1.51 1.51 -2.79", "O -1.50 -1.50 -2.79", "Mg 0.00 0.00 -3.03", "Mg -0.01 -3.09 -2.91", "Mg -3.09 -0.01 -2.91", "Mg 0.01 3.09 -2.91", "Mg 3.09 0.01 -2.91", "Mg 3.05 -3.04 -3.07", "Mg -3.04 3.05 -3.07"]}}, "states_in_HSE06+D3(BJ)": {"flat": {"moment_of_the_cell_muB": 0.0, "highest_filled_and_lowest_empty_level_on_the_mesh_from_the_vacuum_eV": [-3.65, -2.91]}, "heaped": {"moment_of_the_cell_muB": 2.0, "highest_filled_and_lowest_empty_level_on_the_mesh_from_the_vacuum_eV": [-3.18, -2.6]}, "clean slab": {"band_edges_from_the_vacuum_on_a_2x2_mesh_through_Gamma_eV": [-6.11, -1.22]}, "D3's_part_of_heaped_less_flat_which_can_jump_with_coordination_eV": 0.59}, "lone_adatom": {"binding_against_the_free_atom_eV": {"r²SCAN+rVV10": 1.95, "PBEsol": 2.21, "rev-vdW-DF2": 1.9, "HSE06+D3(BJ)": 2.11}, "in_r²SCAN+rVV10": {"each_atom's_nearest_in_the_slab_ang": ["O 1.97"], "heights_over_the_clean_slab's_highest_atom_but_H_ang": [2.18], "largest_move_of_a_slab_atom_but_H_ang": 0.21, "bader_charge_e": -0.09, "atoms'_Hirshfeld_moments_muB": [2.7], "moment_of_the_cell_muB": 3.0, "highest_filled_and_lowest_empty_level_on_the_mesh_from_the_vacuum_eV": [-3.09, -2.08]}}, "free_atom's_unpaired_electrons": {"r²SCAN+rVV10": 3.0, "PBEsol": 3.0, "rev-vdW-DF2": 3.0, "HSE06+D3(BJ)": 3.0}, "bulk_metal_cohesive_energy_eV": {"r²SCAN+rVV10": 8.3, "PBEsol": 8.93, "rev-vdW-DF2": 8.26}, "clean_slab_in_r²SCAN+rVV10": {"band_edges_from_the_vacuum_on_a_2x2_mesh_through_Gamma_eV": [-5.46, -1.36]}, "other_runs": "Those of the lone adatom, the clean slab and the other references are in this pair's record of two atoms, and each smaller cluster's in its own.", "notes_on_the_results": {"doubts": ["The program questioned the state or energy of the heaped cluster of 5 in PBEsol (unconfirmed_state), the heaped cluster of 5 in rev-vdW-DF2 (unconfirmed_state), the flat cluster in PBEsol (unconfirmed_state) and the flat cluster in rev-vdW-DF2 (unconfirmed_state)."]}, "run_times": ["relaxations with a learned potential, and not DFT, 5 runs (102 atoms): 1 to 20 s each on one shared H100.", "search for a cluster's structures on the learned potential PET-MAD-S v1.6.0 (102 atoms): 579 s on 8 vCPUs (AMD EPYC).", "search for a cluster's structures on the learned potential PET-OMat-S v1.0.0 (102 atoms): 230 s on 8 vCPUs (Intel Xeon).", "r²SCAN+rVV10 points of a first look at a cluster, in the DFT code, 11 runs (102 atoms): 166 to 625 s each on 8 vCPUs (AMD EPYC).", "r²SCAN+rVV10 points of a first look at a cluster (first steps chosen on PET-MAD-S v1.6.0, corrected to them), in the DFT code, 8 runs (102 atoms): 216 to 607 s each on 8 vCPUs (AMD EPYC).", "r²SCAN+rVV10 points of a first look at a cluster (first steps chosen on PET-OMat-S v1.0.0, corrected to them), in the DFT code, 4 runs (102 atoms): 311 to 410 s each on 8 vCPUs (AMD EPYC).", "r²SCAN+rVV10 points that relax a cluster (first steps chosen on PET-MAD-S v1.6.0, corrected to them), in the DFT code (102 atoms): 291 s on 8 vCPUs (AMD EPYC).", "r²SCAN+rVV10 points that relax a cluster (first steps chosen on PET-OMat-S v1.0.0, corrected to them), in the DFT code (102 atoms): 150 s on 8 vCPUs (AMD EPYC).", "r²SCAN+rVV10 points that relax a cluster, in the DFT code, 2 runs (102 atoms): 154 to 217 s each on 8 vCPUs (AMD EPYC).", "r²SCAN+rVV10 points that relax a cluster, with the search for lower states (first steps chosen on PET-MAD-S v1.6.0, corrected to them), in the DFT code (102 atoms): 1,325 s on 16 vCPUs (AMD EPYC).", "r²SCAN+rVV10 points that relax a cluster, with the search for lower states (first steps chosen on PET-OMat-S v1.0.0, corrected to them), in the DFT code (102 atoms): 2,020 s on 16 vCPUs (AMD EPYC).", "r²SCAN+rVV10 points that relax a cluster, with the search for lower states, in the DFT code (102 atoms): 524 s on 16 vCPUs (AMD EPYC).", "PBEsol points that relax a cluster, with the search for lower states (first steps chosen on PET-MAD-S v1.6.0, corrected to them), in the DFT code (102 atoms): 1,235 s on 16 vCPUs (Intel Xeon).", "rev-vdW-DF2 points that relax a cluster, with the search for lower states (first steps chosen on PET-MAD-S v1.6.0, corrected to them), in the DFT code (102 atoms): 1,210 s on 16 vCPUs (Intel Xeon).", "HSE06+D3(BJ) single point of a cluster on its slab, with the search for lower states, in the DFT code, 2 runs (102 atoms): 70 to 132 s each on one H200.", "r²SCAN+rVV10 single points of a cluster lifted off its slab, with the search for lower states, in the DFT code, 2 runs (6 atoms): 83 to 122 s each on 8 vCPUs (AMD EPYC).", "PBEsol points that relax a cluster, with the search for lower states, in the DFT code (102 atoms): 443 s on 16 vCPUs (AMD EPYC).", "rev-vdW-DF2 points that relax a cluster, with the search for lower states, in the DFT code (102 atoms): 735 s on 16 vCPUs (Intel Xeon Platinum 8488C)."]}